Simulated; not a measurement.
{"formula": "Fr3Sb", "space_group": "Fm-3m", "property": "band gap", "method": {"name": "HSE06, without phonons or spin–orbit coupling, but for the values that name the coupling", "program": "dft", "known_error": "In our tests on 27 semiconductors to which it gave under 1 eV, HSE06 missed the measured gap by 0.2 eV on average."}, "notes": ["The change that spin–orbit coupling makes to the gap is from HSE06 made self-consistent with it.", "In our tests on 16 gaps under 4 eV, HSE06 with the coupling was 0.2 eV narrower than measured on average, and it can be 1 eV narrower in an ionic crystal.", "The remaining notes are on the crystal's structure and ground state.", "Nearly all the compounds of Fr from which the hull is built are copies of like elements' compounds, so a missing competing phase is likelier than usual."], "values": {"band_gap_eV": 0.65, "gap_type": "indirect", "valence_top_at": "X", "conduction_bottom_at": "Γ", "least_direct_gap_eV": 1.11, "least_direct_gap_at": "Γ", "band_gap_with_spin_orbit_eV": 0.59, "least_direct_gap_with_spin_orbit_eV": 0.88}, "structure": {"cell": {"a": 9.302}, "sites": [["Fr", "4a", 0, 0, 0], ["Fr", "8c", 0.25, 0.25, 0.25], ["Sb", "4b", 0.5, 0.5, 0.5]], "relaxed_in": "r²SCAN+rVV10", "starting_structure": "a guess, made by putting other elements into another crystal's structure, with its cell estimated from like compounds, by learned potentials and a fit to DFT's volumes"}, "ground_state": {"method": "r²SCAN+rVV10", "program": "dft", "energy_above_hull_meV_per_atom": 0, "band_gap_eV": 0.6, "band_gap_with_spin_orbit_eV": 0.57, "magnetic_order": "none"}, "run_times": {"this_property": ["HSE06 single point, 2 runs (4 atoms): 9 s (16 k-points) and 12 s (4×4×4 k-mesh) on 16 vCPUs (Intel Xeon).", "HSE06+SOC single point (4 atoms, 16 k-points): 76 s on 16 vCPUs (Intel Xeon).", "Together these used 26 vCPU-minutes."]}}